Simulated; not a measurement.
{"property": "local vibrational modes of a defect", "host": "wurtzite ZnO", "formula": "ZnO", "defect": "Al on a site of Zn paired with a vacancy of Zn", "symbol": "Al_Zn–v_Zn", "charge": "-1", "space_group_of_the_host": "P6_3mc", "series": ["Local modes of Al on a site of Zn paired with another defect, in wurtzite ZnO", "Local modes of Al_Zn–v_Zn in wurtzite ZnO, by charge", "Local modes of Al_Zn–v_Zn(-1) across hosts"], "method": "Every value is calculated by DFT, and not measured, in the plane-wave PAW program VASP 6.6.1, and is in the meta-GGA r²SCAN unless it's under another method's name. The cell has 72 sites, on the lattice of r²SCAN in our DFT code, with one mean-value k-point, a cutoff of 500 eV and the PAW files Al, O_GW_new and Zn_GW. Its charge has a uniform background, and its forces no correction for that. Each run began with a rough one in PBEsol, from neutral atoms, whose mismatch in charge can set off a BRMIX warning there. The form and spin that it starts from were the lowest at this charge in HSE06, in a search of many sites, shapes and spins in our DFT code, on an earlier build, in which this charge is stable for some Fermi levels. That leaves out states whose carrier spreads into the host's bands. Such a search misses a lower form in about 4% of cases. r²SCAN relaxed that start, and moved the light atom (Al#1) by ±0.02 Å along three axes. The other force constants began as the perfect supercell's in r²SCAN, with guessed springs for new bonds. Those that a local mode needs were then calculated, by further moves along it, until at least 95% of it lay along calculated moves. That analysis is by our own code. To compare methods, the screened hybrid HSE06 and the GGAs PBEsol and RPBE were each set to relax the defect in that cell, and to move it there along the highest of those modes, up to three (only the highest of a degenerate set), allowing for a small change in their shape. All keep that one lattice. Each method's own would change its values. There is no dispersion term, spin–orbit coupling, temperature or zero-point expansion of the lattice.", "lab_check": "For modes of heavier atoms, r²SCAN passed a check against 45 measured lines in semiconductors, with none in an oxide. It found no mode for one. Its harmonic values of the rest were 2.0% off on average and 9% at worst, and its changes between defects in one host were 8% off, with the right sign in 269 of the 270 that were over 3%. HSE06 was about 2% off, and PBEsol and RPBE 3 to 4% too low. Over both H and heavier atoms, 45 isotope shifts were 4.6% off. Most of the measured lines were read in abstracts, reviews and tables, and no mode in a gap of the host's bands was among them.", "known_error": "In 95 defects in oxides, nitrides and other crystals with wide gaps, a cell of about twice this size changed local modes by 0.5% on average and 2.6% at most, but for one that relaxed otherwise. A 2×2×2 k-mesh changed those of about 120 defects by 0.2% on average and 3% at most. Harder PAW files at 950 eV changed 115 defects' modes by 0.5% on average and 7% at most. Moving every atom changed three defects' by at most 0.2%. A mode near a band's edge can count as local in one cell and not in another, and one can be missed if it's weakly localised, above all in a gap, or if it lies mostly on a displaced neighbour. Under 1,000 cm⁻¹ HSE06's values, which come from its forces, are now and then rough. ", "definitions": "A local mode here lies outside the perfect crystal's phonon bands (over 1% above their top, or in a gap and 2.5% clear of them), and has at least 30% of its kinetic energy on the light atoms and their neighbours. The defect's other atoms may have modes of their own, which are given apart, and only where they were calculated and lie over 2% above the bands. The point group is that of the atoms within about 3 Å of the defect, to 0.05 Å. Modes that it makes degenerate are given as one, at their mean, since the cell's shape and its k-points can split them, and can lower the point group too. Wavenumbers are harmonic unless they're called anharmonic, and are for each element's commonest isotope. Whether a mode shows in infrared absorption or Raman scattering isn't calculated. A light atom's force constants and own wavenumbers are with every other atom held, along its three principal axes, and aren't lines of a spectrum. Its quartiles are those of the wavenumbers among which its kinetic energy along that axis is shared once all atoms move. Inside the host's bands these are rough, since they rest mostly on the perfect crystal's force constants, and are no sharp lines. A small v is a vacancy.", "notes": ["The partly guessed force constants suggest a further mode above the host's bands, on the defect's other atoms. It wasn't calculated, and may be false."], "structure_in_r²SCAN": {"shape": "One Al lies on a 4-fold site of Zn, with 4 O at 1.73 to 1.80 Å. A 4-fold site of Zn is empty, 3.25 Å from the Al.", "point_group": "C1", "atoms_Å": {"Al#1": "0.000 0.000 0.000", "O#2": "-1.306 -0.940 -0.640", "O#3": "0.007 1.707 -0.554", "O#4": "0.011 0.019 1.799", "O#5": "1.517 -0.806 -0.548", "Zn#6": "-1.640 -2.734 -0.002", "Zn#7": "-1.680 -0.880 -2.547", "Zn#8": "-0.021 1.888 -2.585", "Zn#9": "-1.651 -0.922 2.553"}, "largest_force_left_eV/Å": 0.009}, "electrons_in_r²SCAN": {"net_spin_μB": 0, "least_gap_within_one_spin_at_the_k_point_eV": 2.17, "energies_of_other_net_spins_above_it_unrelaxed_eV": {"2 μB": 2.24}}, "top_of_the_host's_phonon_bands_in_r²SCAN": "584 cm⁻¹, from the force constants of a perfect cell of 140 sites. Those lack the long-range field of the longest longitudinal optical waves, which may lie higher, or in a gap. Without that field a gap among the optical bands can also close, and a mode in it then isn't listed.", "local_modes": [{"r²SCAN_wavenumber_cm⁻¹": 806, "degeneracy": 1, "lies": "38% above the host's phonon bands", "motion": "It mainly stretches O#2–Al#1.", "shares_of_its_kinetic_energy": {"O#2": 0.63, "Al#1": 0.34}, "moves_for_a_longest_of_1": {"Al#1": "0.40 0.34 0.22", "O#2": "-0.70 -0.60 -0.39", "O#3": "-0.01 -0.09 0.02", "O#4": "-0.02 -0.02 -0.06"}, "changes_of_bonds_with_those_moves": {"Al#1–O#2": 1.56, "Al#1–O#3": -0.35, "Al#1–O#4": -0.28, "Al#1–O#5": -0.11}, "direction_of_Al#1's_move": "67° from the c axis", "isotopes_in_r²SCAN": [{"change": "¹⁸O in place of ¹⁶O at O#2", "wavenumber_cm⁻¹": 779, "shift_cm⁻¹": -27.9}], "by_method_cm⁻¹": {"r²SCAN": 806, "HSE06": 813, "PBEsol": 780, "RPBE": 796}, "methods'_range_as_%_of_their_mean": 4.1}, {"r²SCAN_wavenumber_cm⁻¹": 681, "degeneracy": 1, "lies": "17% above the host's phonon bands", "motion": "It mainly stretches O#3–Al#1.", "shares_of_its_kinetic_energy": {"O#3": 0.43, "Al#1": 0.36, "O#4": 0.07, "O#5": 0.04}, "moves_for_a_longest_of_1": {"Al#1": "0.18 -0.56 0.38", "O#2": "-0.09 -0.05 -0.10", "O#3": "0.02 0.95 -0.33", "O#4": "-0.02 0.03 -0.39", "O#5": "-0.24 0.14 0.04"}, "changes_of_bonds_with_those_moves": {"Al#1–O#2": 0.11, "Al#1–O#3": 1.65, "Al#1–O#4": -0.77, "Al#1–O#5": -0.57}, "direction_of_Al#1's_move": "57° from the c axis", "isotopes_in_r²SCAN": [{"change": "¹⁸O in place of ¹⁶O at O#3", "wavenumber_cm⁻¹": 671, "shift_cm⁻¹": -10.5}], "by_method_cm⁻¹": {"r²SCAN": 681, "HSE06": 684, "PBEsol": 655, "RPBE": 680}, "methods'_range_as_%_of_their_mean": 4.2}, {"r²SCAN_wavenumber_cm⁻¹": 672, "degeneracy": 1, "lies": "15% above the host's phonon bands", "shares_of_its_kinetic_energy": {"Al#1": 0.34, "O#4": 0.28, "O#5": 0.25}, "moves_for_a_longest_of_1": {"Al#1": "-0.49 0.26 0.65", "O#2": "0.10 0.11 0.02", "O#3": "0.04 -0.16 0.00", "O#4": "0.04 -0.05 -1.00", "O#5": "0.84 -0.36 -0.28"}, "changes_of_bonds_with_those_moves": {"Al#1–O#2": -0.13, "Al#1–O#3": -0.2, "Al#1–O#4": -1.65, "Al#1–O#5": 1.68}, "direction_of_Al#1's_move": "40° from the c axis", "by_method_cm⁻¹": {"r²SCAN": 672, "HSE06": 677, "PBEsol": 648, "RPBE": 668}, "methods'_range_as_%_of_their_mean": 4.3}, {"r²SCAN_wavenumber_cm⁻¹": 661, "degeneracy": 1, "lies": "13% above the host's phonon bands", "motion": "It's mostly a motion of other atoms, with under a tenth of its kinetic energy on Al#1.", "shares_of_its_kinetic_energy": {"O#5": 0.34, "O#4": 0.29, "O#3": 0.19, "Al#1": 0.07, "O#2": 0.06}, "moves_for_a_longest_of_1": {"Al#1": "-0.31 -0.07 -0.15", "O#2": "-0.27 -0.29 -0.17", "O#3": "0.08 0.71 -0.21", "O#4": "0.07 0.04 0.92", "O#5": "0.90 -0.37 -0.24", "Zn#6": "0.01 0.05 -0.02", "Zn#7": "0.02 0.00 0.05"}, "changes_of_bonds_with_those_moves": {"Al#1–O#3": 0.76, "Al#1–O#4": 1.07, "Al#1–O#5": 1.18}}, {"r²SCAN_wavenumber_cm⁻¹": 348, "degeneracy": 1, "lies": "in the gap between the host's phonon bands, from 269 to 379 cm⁻¹", "shares_of_its_kinetic_energy": {"O#2": 0.22, "O#4": 0.16, "Al#1": 0.14, "O#3": 0.11, "Zn#7": 0.09, "Zn#6": 0.07}, "moves_for_a_longest_of_1": {"Al#1": "0.52 0.29 0.19", "O#2": "-0.23 0.74 0.63", "O#3": "0.66 0.24 -0.02", "O#4": "0.72 0.41 0.22", "O#5": "0.23 -0.08 -0.01", "Zn#6": "-0.05 -0.28 0.05", "Zn#7": "-0.06 -0.03 -0.31", "Zn#9": "-0.03 -0.08 0.06"}, "changes_of_bonds_with_those_moves": {"Al#1–O#2": 0.16}}, {"r²SCAN_wavenumber_cm⁻¹": 316, "degeneracy": 1, "lies": "in the gap between the host's phonon bands, from 269 to 379 cm⁻¹", "shares_of_its_kinetic_energy": {"Al#1": 0.19, "O#3": 0.11, "O#5": 0.1, "O#2": 0.05, "O#4": 0.05}, "moves_for_a_longest_of_1": {"Al#1": "-0.29 0.89 0.34", "O#2": "0.65 -0.10 -0.13", "O#3": "-0.51 0.81 0.25", "O#4": "-0.35 0.46 0.30", "O#5": "-0.23 0.86 0.36", "Zn#6": "-0.07 -0.08 0.03", "Zn#7": "-0.05 0.00 -0.05", "Zn#8": "0.02 -0.03 0.05", "Zn#9": "0.01 0.03 -0.07"}}, {"r²SCAN_wavenumber_cm⁻¹": 311, "degeneracy": 1, "lies": "in the gap between the host's phonon bands, from 269 to 379 cm⁻¹", "shares_of_its_kinetic_energy": {"Al#1": 0.3, "O#4": 0.15, "O#3": 0.12, "O#5": 0.07, "Zn#8": 0.07, "Zn#9": 0.06}, "moves_for_a_longest_of_1": {"Al#1": "0.00 0.47 -0.89", "O#2": "-0.08 0.07 -0.14", "O#3": "-0.07 0.51 -0.64", "O#4": "0.13 0.39 -0.83", "O#5": "0.01 0.26 -0.58", "Zn#6": "-0.03 -0.10 0.01", "Zn#7": "0.08 0.03 0.12", "Zn#8": "0.00 -0.13 0.28", "Zn#9": "-0.24 -0.08 0.15"}, "direction_of_Al#1's_move": "28° from the c axis"}], "modes_above_the_bands_on_the_defect's_other_atoms": [{"r²SCAN_wavenumber_cm⁻¹": 634, "atom_with_the_largest_share": "O (57%), 3.9 Å from the nearest light atom, with Zn at 1.88 Å, Zn at 1.89 Å and Zn at 1.89 Å"}, {"r²SCAN_wavenumber_cm⁻¹": 630, "atom_with_the_largest_share": "O (43%), 3.9 Å from the nearest light atom, with Zn at 1.88 Å, Zn at 1.89 Å and Zn at 1.89 Å"}, {"r²SCAN_wavenumber_cm⁻¹": 618, "atom_with_the_largest_share": "O (39%), 3.9 Å from the nearest light atom, with Zn at 1.88 Å, Zn at 1.89 Å and Zn at 1.89 Å"}], "light_atoms_in_r²SCAN": [{"atom": "Al#1", "neighbours_Å": {"O#2": 1.732, "O#3": 1.795, "O#4": 1.799, "O#5": 1.804}, "principal_axes": [{"axis": "-0.63 -0.68 -0.39", "force_constant_eV/Å²": 31.2, "own_wavenumber_cm⁻¹": 561, "quartiles_cm⁻¹": [320, 430, 810]}, {"axis": "0.23 -0.63 0.74", "force_constant_eV/Å²": 23.8, "own_wavenumber_cm⁻¹": 490, "quartiles_cm⁻¹": [310, 400, 680]}, {"axis": "-0.75 0.38 0.55", "force_constant_eV/Å²": 22.4, "own_wavenumber_cm⁻¹": 475, "quartiles_cm⁻¹": [310, 410, 670]}]}], "bonds_by_method_Å": {"mean from Al#1 to O#2, O#3 and O#4": {"r²SCAN": 1.775, "HSE06": 1.773, "PBEsol": 1.786, "RPBE": 1.777}}, "host_crystal": {"primitive_cell_Å": ["3.2354 0.0000 0.0000", "-1.6177 2.8020 0.0000", "0.0000 0.0000 5.2115"], "supercell_matrices": {"72 sites": [[-1, -3, -1], [1, 3, -1], [3, 0, -1]]}}, "run_times": ["r²SCAN relaxation, force constants and local modes, in VASP, in the small cell (71 atoms): 8,143 s on 16 vCPUs (AMD EPYC).", "HSE06 relaxation and displacements, in VASP, in the small cell (71 atoms): 3,358 s on 32 vCPUs (AMD EPYC).", "PBEsol relaxation and displacements, in VASP, in the small cell (71 atoms): 586 s on 16 vCPUs (AMD EPYC).", "RPBE relaxation and displacements, in VASP, in the small cell (71 atoms): 1,730 s on 16 vCPUs (AMD EPYC).", "r²SCAN single point at another spin, in VASP, in the small cell (71 atoms): 339 s on 16 vCPUs (AMD EPYC)."]}